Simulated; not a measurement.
{"material": "Fd-3m ZnGa₂O₄(100) on I-42d ZnSnAs₂(100)", "family": "junctions of semiconductors and insulators", "design": {"substrate": "ZnSnAs2", "film": "ZnGa2O4", "fit": 1}, "method": "One abrupt interface between two stoichiometric slabs in vacuum, at 0 K, with the film strained to the substrate. Indices are on the axes of each space group's standard setting. Each crystal was relaxed beforehand in r²SCAN+rVV10 in VASP. The learned potential PET-MAD ranked its faces and endings, and with D3 chose the arrangement, and but for magnetic metals and some other magnets set the film's thinning and inner displacements and each slab's far face, which DFT holds as they are. r²SCAN+rVV10 in our DFT code (PAW, 480 eV, dipole correction) relaxed up to 6 Å on each side of the interface, and the same atoms of each slab alone, for up to three pairs of endings. The values are those of the pair with the highest work of separation less the cost of its two cuts, which is the potential's less what the bare slabs gain in DFT. That pair's bare film is then compared, by its shape, with a table, made once beforehand, of the substrates that this library's calculations relaxed for the same cut of its face. Here the most like of them lies clearly above the lowest in a cell that tiles this one, of those with no more paired anions. So the film is also started from that lowest slab, strained to fit, and relaxed and run in the same way as the search's. It ends 0.35 J/m² lower, so the work of separation, the film's bare levels and the dipole are that film's. The field that carries the film's band edges to the interface in the joined cell is still fitted with the search's own film. Band edges are those of the unstrained bulk crystals in HSE06, plus any spin–orbit shift, lined up by the atoms' potentials in each slab's middle, and followed to the interface along any field there. The spin–orbit shifts of ZnSnAs₂ and ZnGa₂O₄ are from r²SCAN in VASP. For ZnGa₂O₄, VASP's first run ended with a residual of over 0.02 in its density, so the shifts are a second's, which left the kinetic energy's density unmixed.", "check_against_measurements": {"summary": "The valence offsets were compared with published measurements on 103 pairs, whatever face was measured, and the conduction offsets on 40, many of them derived from measured gaps. They were 0.91 and 0.93 eV off (root mean square). Half of the valence offsets were within 0.38 eV, but 19 missed by over 1 eV, and the worst by 3.9 eV. Sorted afterwards, those with a face that is said to be made neutral by a partly filled plane, or with a warning of a field, did no better than predicting no change, and those with a gap of over 6 eV were about 1.2 eV off. The work and the dipole are unchecked. About a fifth of the library was added after this comparison: most of its magnets, ordered alloys and semimetals, every crystal of over 24 atoms, and those with Pr, Nd or a noble gas.", "properties": {"valence offset": {"bar": "missed, with a mean error in a change of 0.92 eV, against a bar of 0.35 and 1.76 for predicting no change", "least_change_taken_as_resolved": "0.95 eV"}, "conduction offset": {"bar": "missed, with a mean error in a change of 0.70 eV, against a bar of 0.35 and 1.42 for predicting no change", "least_change_taken_as_resolved": "0.95 eV"}}}, "known_limit": "Our DFT code often warns that a k-mesh, which is shifted off Γ, lacks the crystal's symmetry. For 107 bulk crystals with that warning, the HSE06 gaps were within 0.1 eV of VASP's. Its effect on the slabs is untested.", "warnings": ["Nothing tests how far the two crystals would react in time, or whether this interface could be grown. Other faces, endings or oxygen contents can give very different values."], "caution": "Some of these results are doubtful; see the notes after them.", "substrate": {"formula": "ZnSnAs2", "space_group": "I-42d", "lattice_lengths_A": [5.851, 5.851, 11.709], "face": "(100)", "cells_in_the_ending": 1, "outer_planes_before_relaxing": "As₂, Zn₂Sn₂ at 1.6 Å, As₄ at 3.1 Å (the cut goes through a plane of As₄, and leaves it partly filled, with As₂)", "on_the_relaxed_bare_face": "each element's outermost atom lies at a depth of 0.0 Å for As, 1.5 Å for Sn and 1.7 Å for Zn", "hse06_gap_eV": 0.64, "r2scan_rvv10_gap_without_spin_orbit_coupling_eV": 0.35, "spin_orbit_coupling_included": true, "bare_ionisation_energy_eV": null, "bare_electron_affinity_eV": null}, "film": {"formula": "ZnGa2O4", "space_group": "Fd-3m", "lattice_lengths_A": [8.322, 8.322, 8.322], "face": "(100)", "cells_in_the_ending": 1, "outer_planes_before_relaxing": "GaO₂, Zn at 1.1 Å, Ga₂O₄ at 2.2 Å (the cut goes through a plane of Ga₂O₄, and leaves it partly filled, with GaO₂)", "on_the_relaxed_bare_face": "each element's outermost atom lies at a depth of 0.0 Å for O, 1.1 Å for Ga and 1.4 Å for Zn", "note": "The lattice lengths are the unstrained crystal's, and the bare levels the strained film's.", "hse06_gap_eV": 4.41, "r2scan_rvv10_gap_without_spin_orbit_coupling_eV": 3.2, "spin_orbit_coupling_included": true, "bare_ionisation_energy_eV": 8.94, "bare_electron_affinity_eV": 4.53}, "fit": "2 cells of ZnGa₂O₄(100) on 1 of ZnSnAs₂(100), with [011] along [010], in 68.5 Å² and 190 atoms; the film is strained by −0.5% and −0.6% in the plane and +0.7% along its normal", "values": {"valence_offset_eV": null, "conduction_offset_eV": null, "work_of_separation_J_per_m2": null, "shortest_distance_across_A": null, "interface_dipole_eV": null, "alignment": null}, "standard_errors": {}, "definitions": {"valence_offset_eV": "The film's valence edge less the substrate's.", "conduction_offset_eV": "The film's conduction edge less the substrate's.", "work_of_separation_J_per_m2": "The energy to part the interface into two relaxed slabs, with the film still strained.", "shortest_distance_across_A": "The shortest distance between an atom of the substrate and one of the film.", "interface_dipole_eV": "How far joining raises the film's levels against the substrate's, from where a common vacuum level puts them."}, "search": ["ZnSnAs₂ ends, before relaxing and in one cell of its face, in As₂, Zn₂Sn₂ at 1.6 Å, As₄ at 3.1 Å (the cut goes through a plane of As₄, and leaves it partly filled, with As₂)", "ZnGa₂O₄ ends, before relaxing and in one cell of its face, in GaO₂, Zn at 1.1 Å, Ga₂O₄ at 2.2 Å (the cut goes through a plane of Ga₂O₄, and leaves it partly filled, with GaO₂)"], "other_endings": null, "bonding": null, "structure": {"cell_A": [[5.851, 0.0, 0.0], [0.0, 11.709, 0.0], [0.0, 0.0, 57.6]], "symbols": "As As Zn Zn Sn Sn As As As As Zn Zn Sn Sn As As As As Zn Zn Sn Sn As As As As Zn Zn Sn Sn As As As As Zn Zn Sn Sn As As As As Zn Zn Sn Sn As As As As Zn Zn Sn Sn As As As As Zn Zn Sn Sn As As O Ga O Zn O O Ga Ga O O Zn O O Ga Ga O O Zn O O Ga Ga O O Zn O O Ga Ga O O Zn O O Ga Ga O O Zn O O Ga Ga O O Zn O O Ga Ga O O Zn O O Ga Ga O O Zn O Ga O O Ga O Zn O O Ga Ga O O Zn O O Ga Ga O O Zn O O Ga Ga O O Zn O O Ga Ga O O Zn O O Ga Ga O O Zn O O Ga Ga O O Zn O O Ga Ga O O Zn O O Ga Ga O O Zn O Ga O", "substrate_atoms": 64, "positions_from_the_learned_potential_A": [[5.17, 10.6, 7.28], [1.03, 0.71, 7.25], [2.3, 6.58, 9.22], [0.36, 2.33, 8.95], [3.04, 11.5, 8.8], [0.46, 8.63, 8.81], [1.41, 4.38, 9.98], [4.33, 7.48, 10.21], [4.42, 1.46, 10.28], [1.54, 10.24, 10.55], [5.84, 0.02, 11.71], [2.96, 8.78, 11.78], [5.79, 5.85, 11.67], [2.89, 2.98, 11.71], [4.39, 10.25, 13.04], [1.32, 1.46, 13.18], [1.6, 7.32, 13.18], [4.39, 4.39, 13.32], [2.93, 5.85, 14.64], [0.0, 2.93, 14.64], [2.93, 0.0, 14.64], [0.0, 8.78, 14.64], [1.46, 4.39, 15.97], [4.25, 7.32, 16.11], [4.53, 1.46, 16.11], [1.46, 10.25, 16.24], [0.0, 0.0, 17.57], [2.93, 8.78, 17.57], [0.0, 5.85, 17.57], [2.93, 2.93, 17.57], [4.39, 10.25, 18.89], [1.32, 1.46, 19.03], [1.6, 7.32, 19.03], [4.39, 4.39, 19.17], [2.93, 5.85, 20.49], [0.0, 2.93, 20.49], [2.93, 0.0, 20.49], [0.0, 8.78, 20.49], [1.46, 4.39, 21.82], [4.25, 7.32, 21.96], [4.53, 1.46, 21.96], [1.46, 10.25, 22.09], [0.0, 0.0, 23.42], [2.93, 8.78, 23.42], [0.0, 5.85, 23.42], [2.93, 2.93, 23.42], [4.39, 10.25, 24.74], [1.32, 1.46, 24.88], [1.6, 7.32, 24.88], [4.39, 4.39, 25.02], [2.81, 5.74, 26.32], [5.82, 2.91, 26.38], [2.93, 0.0, 26.36], [0.1, 8.89, 26.33], [1.49, 4.21, 27.72], [4.17, 7.42, 27.5], [4.44, 1.49, 27.93], [1.65, 10.2, 28.02], [0.02, 11.69, 29.14], [3.23, 8.4, 29.47], [5.75, 5.92, 28.82], [2.86, 2.77, 29.77], [1.28, 7.45, 30.33], [4.15, 4.93, 30.57], [5.29, 0.99, 50.35], [3.89, 1.89, 49.88], [2.5, 8.78, 49.96], [0.51, 0.65, 48.87], [3.91, 10.64, 48.02], [4.01, 2.15, 47.94], [2.43, 9.4, 48.15], [5.29, 9.42, 47.69], [0.93, 2.25, 47.78], [0.95, 10.73, 47.92], [3.95, 0.49, 46.86], [5.55, 9.42, 45.81], [2.35, 9.41, 45.97], [1.07, 10.86, 45.81], [1.06, 2.09, 45.82], [2.37, 0.61, 45.72], [5.57, 0.6, 45.72], [3.89, 9.4, 44.76], [1.04, 1.95, 43.83], [1.04, 10.99, 43.83], [5.43, 0.61, 43.73], [2.51, 0.61, 43.73], [3.97, 10.99, 43.62], [3.97, 1.95, 43.62], [1.04, 9.39, 42.68], [2.63, 0.61, 41.73], [5.3, 0.61, 41.73], [3.97, 2.08, 41.63], [3.97, 10.86, 41.63], [5.3, 9.4, 41.53], [2.63, 9.4, 41.53], [1.04, 0.61, 40.58], [3.97, 10.73, 39.64], [3.97, 2.21, 39.64], [2.51, 9.4, 39.53], [5.43, 9.4, 39.53], [1.04, 2.21, 39.43], [1.04, 10.73, 39.43], [3.97, 0.61, 38.49], [5.56, 9.39, 37.54], [2.38, 9.39, 37.54], [1.04, 10.86, 37.44], [1.04, 2.08, 37.44], [2.38, 0.61, 37.34], [5.56, 0.61, 37.34], [3.97, 9.34, 36.42], [1.04, 1.94, 35.44], [1.03, 11.0, 35.46], [5.41, 0.64, 35.36], [2.49, 0.61, 35.37], [3.96, 10.98, 35.32], [3.93, 1.93, 35.2], [1.13, 9.41, 34.36], [2.58, 0.52, 33.31], [5.24, 0.54, 33.37], [3.84, 2.0, 33.16], [3.96, 10.76, 33.43], [5.38, 9.39, 33.16], [2.69, 9.42, 33.21], [0.99, 0.48, 32.18], [4.1, 1.89, 31.23], [5.57, 3.11, 31.24], [0.22, 10.98, 30.87], [5.29, 6.85, 50.35], [3.89, 7.74, 49.88], [2.5, 2.93, 49.96], [0.51, 6.51, 48.87], [3.91, 4.78, 48.02], [4.01, 8.0, 47.94], [2.43, 3.54, 48.15], [5.29, 3.56, 47.69], [0.93, 8.1, 47.78], [0.95, 4.87, 47.92], [3.95, 6.35, 46.86], [5.55, 3.57, 45.81], [2.35, 3.55, 45.97], [1.07, 5.0, 45.81], [1.06, 7.94, 45.82], [2.37, 6.47, 45.72], [5.57, 6.45, 45.72], [3.89, 3.54, 44.76], [1.04, 7.8, 43.83], [1.04, 5.13, 43.83], [5.43, 6.47, 43.73], [2.51, 6.47, 43.73], [3.97, 5.14, 43.62], [3.97, 7.8, 43.62], [1.04, 3.54, 42.68], [2.63, 6.47, 41.73], [5.3, 6.47, 41.73], [3.97, 7.93, 41.63], [3.97, 5.0, 41.63], [5.3, 3.54, 41.53], [2.63, 3.54, 41.53], [1.04, 6.47, 40.58], [3.97, 4.87, 39.64], [3.97, 8.06, 39.64], [2.51, 3.54, 39.53], [5.43, 3.54, 39.53], [1.04, 8.06, 39.43], [1.04, 4.87, 39.43], [3.97, 6.47, 38.49], [5.56, 3.54, 37.54], [2.38, 3.54, 37.54], [1.04, 5.0, 37.44], [1.04, 7.93, 37.44], [2.38, 6.47, 37.34], [5.56, 6.47, 37.34], [3.97, 3.5, 36.4], [1.06, 7.79, 35.44], [1.06, 5.15, 35.43], [5.43, 6.49, 35.35], [2.55, 6.47, 35.37], [4.01, 5.11, 35.26], [3.99, 7.8, 35.2], [1.14, 3.54, 34.32], [2.7, 6.43, 33.36], [5.27, 6.43, 33.32], [3.91, 7.96, 33.09], [4.0, 4.9, 33.32], [5.39, 3.44, 33.12], [2.7, 3.54, 33.16], [1.07, 6.46, 32.41], [4.12, 8.44, 31.14], [5.78, 9.22, 31.27], [1.18, 2.07, 30.79]], "relaxed_positions_A": [[5.17, 10.6, 7.28], [1.03, 0.71, 7.25], [2.3, 6.58, 9.22], [0.36, 2.33, 8.95], [3.04, 11.5, 8.8], [0.46, 8.63, 8.81], [1.41, 4.38, 9.98], [4.33, 7.48, 10.21], [4.42, 1.46, 10.28], [1.54, 10.24, 10.55], [5.84, 0.02, 11.71], [2.96, 8.78, 11.78], [5.79, 5.85, 11.67], [2.89, 2.98, 11.71], [4.39, 10.25, 13.04], [1.32, 1.46, 13.18], [1.6, 7.32, 13.18], [4.39, 4.39, 13.32], [2.93, 5.85, 14.64], [0.0, 2.93, 14.64], [2.93, 0.0, 14.64], [0.0, 8.78, 14.64], [1.46, 4.39, 15.97], [4.25, 7.32, 16.11], [4.53, 1.46, 16.11], [1.46, 10.25, 16.24], [0.0, 0.0, 17.57], [2.93, 8.78, 17.57], [0.0, 5.85, 17.57], [2.93, 2.93, 17.57], [4.39, 10.25, 18.89], [1.32, 1.46, 19.03], [1.6, 7.32, 19.03], [4.39, 4.39, 19.17], [2.93, 5.85, 20.49], [0.0, 2.93, 20.49], [2.93, 0.0, 20.49], [0.0, 8.78, 20.49], [1.46, 4.39, 21.82], [4.25, 7.32, 21.96], [4.53, 1.46, 21.96], [1.46, 10.25, 22.09], [0.0, 0.0, 23.42], [2.93, 8.78, 23.42], [0.0, 5.85, 23.42], [2.93, 2.93, 23.42], [4.39, 10.25, 24.74], [1.32, 1.46, 24.88], [1.6, 7.32, 24.88], [4.39, 4.39, 25.02], [2.81, 5.74, 26.31], [5.81, 2.89, 26.39], [2.94, 0.01, 26.35], [0.1, 8.89, 26.32], [1.51, 4.19, 27.74], [4.19, 7.41, 27.49], [4.42, 1.47, 27.95], [1.67, 10.18, 28.02], [0.03, 11.66, 29.12], [3.27, 8.36, 29.48], [5.77, 5.9, 28.81], [2.87, 2.77, 29.76], [1.28, 7.45, 30.33], [4.15, 4.94, 30.57], [5.3, 1.0, 50.35], [3.9, 1.9, 49.88], [2.51, 8.79, 49.96], [0.52, 0.66, 48.88], [3.92, 10.65, 48.02], [4.02, 2.16, 47.95], [2.44, 9.4, 48.16], [5.3, 9.43, 47.7], [0.94, 2.25, 47.79], [0.96, 10.74, 47.92], [3.96, 0.5, 46.86], [5.56, 9.43, 45.82], [2.36, 9.42, 45.97], [1.08, 10.87, 45.82], [1.07, 2.1, 45.82], [2.38, 0.62, 45.73], [5.58, 0.61, 45.73], [3.9, 9.41, 44.76], [1.05, 1.96, 43.83], [1.05, 11.0, 43.83], [5.44, 0.62, 43.73], [2.52, 0.62, 43.73], [3.98, 11.0, 43.63], [3.98, 1.96, 43.63], [1.05, 9.4, 42.68], [2.64, 0.62, 41.74], [5.31, 0.62, 41.74], [3.98, 2.09, 41.63], [3.98, 10.87, 41.64], [5.31, 9.4, 41.53], [2.64, 9.4, 41.53], [1.05, 0.62, 40.59], [3.98, 10.74, 39.64], [3.98, 2.22, 39.64], [2.52, 9.41, 39.54], [5.44, 9.41, 39.54], [1.05, 2.22, 39.44], [1.05, 10.74, 39.44], [3.98, 0.62, 38.49], [5.57, 9.4, 37.55], [2.39, 9.4, 37.55], [1.05, 10.87, 37.44], [1.05, 2.09, 37.45], [2.39, 0.62, 37.34], [5.57, 0.62, 37.34], [3.98, 9.35, 36.4], [1.04, 1.96, 35.46], [1.04, 11.01, 35.47], [5.43, 0.65, 35.35], [2.5, 0.62, 35.36], [3.97, 11.0, 35.33], [3.95, 1.93, 35.22], [1.14, 9.42, 34.35], [2.59, 0.53, 33.32], [5.25, 0.55, 33.38], [3.85, 2.02, 33.16], [3.98, 10.77, 33.43], [5.4, 9.39, 33.17], [2.71, 9.43, 33.23], [1.0, 0.5, 32.16], [4.11, 1.9, 31.25], [5.58, 3.12, 31.23], [0.21, 10.99, 30.89], [5.3, 6.86, 50.35], [3.9, 7.75, 49.88], [2.51, 2.94, 49.96], [0.52, 6.52, 48.88], [3.92, 4.79, 48.02], [4.02, 8.01, 47.95], [2.44, 3.55, 48.16], [5.3, 3.57, 47.7], [0.94, 8.11, 47.79], [0.96, 4.88, 47.92], [3.96, 6.36, 46.86], [5.56, 3.58, 45.82], [2.36, 3.56, 45.97], [1.08, 5.01, 45.82], [1.07, 7.95, 45.82], [2.38, 6.48, 45.73], [5.58, 6.46, 45.73], [3.9, 3.55, 44.76], [1.05, 7.81, 43.83], [1.05, 5.14, 43.83], [5.44, 6.48, 43.73], [2.52, 6.48, 43.73], [3.98, 5.14, 43.63], [3.98, 7.81, 43.63], [1.05, 3.55, 42.68], [2.64, 6.48, 41.74], [5.31, 6.48, 41.74], [3.98, 7.94, 41.63], [3.98, 5.01, 41.64], [5.31, 3.55, 41.53], [2.64, 3.55, 41.53], [1.05, 6.48, 40.59], [3.98, 4.88, 39.64], [3.98, 8.07, 39.64], [2.52, 3.55, 39.54], [5.44, 3.55, 39.54], [1.05, 8.07, 39.44], [1.05, 4.88, 39.44], [3.98, 6.48, 38.49], [5.57, 3.55, 37.55], [2.39, 3.55, 37.55], [1.05, 5.01, 37.44], [1.05, 7.94, 37.45], [2.39, 6.48, 37.34], [5.57, 6.48, 37.34], [3.98, 3.51, 36.39], [1.07, 7.8, 35.45], [1.07, 5.16, 35.44], [5.44, 6.49, 35.35], [2.56, 6.48, 35.37], [4.02, 5.12, 35.27], [4.0, 7.8, 35.22], [1.13, 3.54, 34.31], [2.7, 6.44, 33.37], [5.29, 6.43, 33.34], [3.92, 7.97, 33.08], [4.01, 4.91, 33.32], [5.39, 3.45, 33.12], [2.71, 3.55, 33.19], [1.08, 6.42, 32.39], [4.15, 8.41, 31.17], [5.81, 9.23, 31.28], [1.2, 2.08, 30.8]], "largest_force_eV_per_A": 0.046}, "notes_on_the_results": {"warnings": ["ZnSnAs₂'s bare levels, and so the dipole, are those of its partly filled plane, and may be far from a real surface's. So may the line-up, where the crystals hardly bond.", "ZnGa₂O₄'s bare levels, and so the dipole, are those of its partly filled plane, and may be far from a real surface's. So may the line-up, where the crystals hardly bond.", "The joined cell has rearranged, moving an atom of O in ZnGa₂O₄ by 2.8 Å, and another search could end elsewhere.", "Alone, the slab of ZnGa₂O₄ has rearranged, moving an atom of O by 2.9 Å. Its bare levels are that slab's, and the work is measured against it.", "The joined cell is the search's own, and wasn't started again from the lower bare film, so it may not be the lowest. A lower one would have a higher work, and could have another line-up and dipole.", "The comparison with measurements had each search's own bare slabs and joined cell, so it doesn't test a work that is found this way."], "why_null": "Values of bare_ionisation_energy_eV, bare_electron_affinity_eV, interface_dipole_eV, other_endings, valence_offset_eV, conduction_offset_eV, work_of_separation_J_per_m2, shortest_distance_across_A, alignment and bonding that aren't known to be sound are left out."}, "run_times": ["structure search with the learned potential PET-MAD and D3 (190 atoms): 776 s on 16 vCPUs (Intel Xeon).", "r²SCAN+rVV10 potentials and edges of a bulk crystal in our DFT code, 2 runs (8 to 14 atoms): 4 to 6 s each on 16 vCPUs (AMD EPYC).", "HSE06 band edges of a bulk crystal in our DFT code, 2 runs (8 to 14 atoms): 9 to 18 s each on 16 vCPUs (AMD EPYC, Intel Xeon).", "r²SCAN+rVV10 relaxation of a slab in our DFT code, 9 runs (64 to 190 atoms): 150 to 4,236 s each on 16 vCPUs (Intel Xeon).", "r²SCAN+rVV10 single point of a slab in our DFT code, 7 runs (64 to 190 atoms): 92 to 411 s each on 16 vCPUs (Intel Xeon).", "r²SCAN+rVV10 relaxation of the film that starts from the table's slab in our DFT code (126 atoms): 659 s on 16 vCPUs (Intel Xeon).", "r²SCAN+rVV10 single point of the film that starts from the table's slab in our DFT code (126 atoms): 107 s on 16 vCPUs (Intel Xeon).", "HSE06 band edges of ZnSnAs₂, at listed points and over the zone, in our DFT code (8 atoms): 11 s on 16 vCPUs (Intel Xeon).", "HSE06 band edges of ZnGa₂O₄, at listed points and over the zone, in our DFT code (14 atoms): 19 s on 16 vCPUs (AMD EPYC)."]}